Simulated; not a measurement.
{"formula": "Y3Pd3In2Sn", "space_group": "Amm2", "property": "Bader charges", "method": {"name": "r²SCAN, with Bader's analysis of the density", "program": "our DFT code", "known_error": "In our tests on over 100 crystals, our DFT code's and VASP's mean charges of an element differed by 0.01 e in the median, and by about 0.3 e at most, in perchlorates, where our DFT code's match a calculation with all the electrons."}, "notes": ["Sites are numbered by element in the order of the structure's list, and are given only where an element's atoms differ by 0.05 e or more.", "A Bader charge is not an oxidation state: in a salt it's usually smaller, and in an alloy it also counts how the atoms share the space.", "Our own script averages the atoms' charges, and gives any maximum of the density on a bond between two like atoms of a non-metal or metalloid to those atoms.", "Electrons between the atoms, as in an electride, count as an atom's unless the density has a maximum there.", "The values leave out spin–orbit coupling."], "values": {"mean_charges_e": {"Y": 1.69, "Pd": -1.39, "In": -0.26, "Sn": -0.36}, "charges_of_unlike_sites_e": {"Pd1": -1.13, "Pd2": -1.52}, "mean_basin_volumes_Å3": {"Y": 15.8, "Pd": 24.9, "In": 23.8, "Sn": 25.4}}, "structure": {"cell": {"a": 3.799, "b": 13.302, "c": 7.726}, "sites": [["Y", "2a", 0, 0, 0], ["Y", "4d", 0, 0.2043, 0.3931], ["Pd", "2a", 0, 0, 0.5892], ["Pd", "4e", 0.5, 0.1661, 0.0968], ["In", "4e", 0.5, 0.1302, 0.7276], ["Sn", "2b", 0.5, 0, 0.3343]], "relaxed_in": "r²SCAN", "starting_structure": "a guess, made by putting other elements into another crystal's structure, and relaxing or resizing it with learned potentials"}, "ground_state": {"method": "r²SCAN", "program": "our DFT code", "energy_above_hull_meV_per_atom": 0, "magnetic_order": "none"}, "run_times": {"this_property": ["Our DFT code, r²SCAN single point with Bader charges (9 atoms, 480 k-points): 54 s on 4 vCPUs (AMD EPYC)."]}}